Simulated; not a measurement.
{"material": "amorphous Si₅₀Mg₂₅Y₂₅ oxynitride with 7% N", "family": "silicate, aluminate and oxynitride glasses", "design": {"Al": 0, "Mg": 25, "Sr": 0, "La": 0, "Y": 25, "Sc": 0, "Ta": 0, "Ti": 0, "nitrogen": 7}, "nominal_atomic_percent": {"Si": 19.45, "Mg": 9.73, "Y": 9.73, "O": 56.81, "N": 4.28}, "method": "One small cell of this glass, which a learned potential quenched from the melt. r²SCAN in the DFT code relaxed the atoms without spin, in a cell whose volume the potential had set, and HSE06 was run on the result. A gap lies between a cell's highest filled and lowest empty levels at Γ, so tail and defect states count. The formation energy is from the elements' crystals and O₂ and N₂ molecules, with no correction. The quench is many orders of magnitude faster than any real melt's, and the glass has no hydrogen or pores, so a deposited film may be denser or lighter. This composition may crystallise, unmix or lose nitrogen when it is really melted.", "check_against_measurements": "None of these values has been checked against measurements.", "atoms_in_the_cell": {"Mg": 8, "N": 3, "O": 47, "Si": 15, "Y": 9}, "shows_crystalline_order": false, "formation_energy_ev_per_atom": -3.052, "r2scan_gap_ev": 3.925, "hse06_gap_ev": 4.859, "relaxation": {"converged": true, "steps": 7, "energy_change_ev": -0.108, "largest_force_left_ev_per_angstrom": 0.047}, "structure_from_the_learned_potential": {"cubic_cell_side_angstrom": 10.217, "positions_angstrom": {"Mg": [[2.362, 6.327, 4.577], [8.183, 8.26, 6.603], [1.265, 1.511, 5.216], [8.538, 7.449, 0.269], [9.153, 3.216, 6.377], [6.424, 9.913, 0.708], [9.334, 10.123, 1.335], [9.076, 5.836, 4.857]], "N": [[1.13, 9.882, 6.063], [2.959, 5.405, 2.862], [1.315, 1.128, 8.591]], "O": [[7.449, 4.628, 8.468], [5.154, 3.838, 9.491], [4.18, 6.384, 5.244], [8.394, 1.874, 7.718], [7.336, 3.535, 1.449], [7.926, 7.163, 8.275], [7.535, 10.077, 5.014], [1.244, 3.97, 9.097], [2.268, 0.788, 3.566], [0.375, 1.4, 1.618], [5.348, 10.192, 2.518], [9.63, 7.721, 5.39], [9.456, 9.574, 7.86], [7.935, 4.004, 4.922], [5.602, 4.978, 2.646], [0.625, 4.711, 1.364], [0.596, 5.303, 4.027], [1.388, 3.111, 3.181], [3.249, 2.711, 8.063], [7.785, 8.78, 1.568], [4.861, 9.018, 5.02], [4.447, 0.051, 7.746], [4.818, 7.458, 2.696], [5.481, 1.329, 0.12], [5.761, 2.53, 7.255], [9.372, 5.269, 6.83], [5.563, 8.662, 9.677], [6.726, 7.175, 5.3], [0.983, 2.947, 6.591], [9.839, 9.666, 3.74], [0.014, 8.5, 0.47], [1.723, 6.574, 10.024], [2.621, 9.066, 0.759], [1.779, 8.111, 4.122], [9.521, 1.827, 4.823], [6.969, 9.78, 7.627], [3.083, 1.92, 1.376], [8.246, 5.562, 2.887], [4.759, 4.908, 7.195], [7.078, 6.135, 0.627], [5.269, 2.497, 4.398], [5.212, 7.759, 7.337], [1.667, 8.74, 8.569], [9.572, 5.728, 9.549], [8.097, 0.526, 9.904], [8.086, 1.212, 2.782], [4.288, 6.049, 0.523]], "Si": [[5.155, 7.556, 5.695], [4.67, 3.502, 7.985], [0.527, 8.815, 4.904], [5.502, 9.151, 8.173], [8.621, 5.68, 8.175], [4.313, 6.005, 2.102], [8.714, 0.586, 4.146], [0.903, 9.948, 7.718], [1.579, 2.706, 8.068], [1.484, 4.724, 2.786], [1.498, 8.21, 10.122], [7.089, 5.131, 1.863], [8.306, 0.392, 8.304], [1.767, 1.732, 2.322], [0.834, 5.223, 10.031]], "Y": [[5.244, 2.156, 2.205], [3.366, 0.689, 9.657], [5.815, 4.467, 5.184], [5.627, 6.111, 9.12], [5.588, 0.87, 5.809], [6.671, 8.542, 3.342], [3.37, 9.16, 2.916], [7.054, 2.735, 9.488], [9.061, 3.281, 3.039]]}}, "structure_relaxed_by_dft": {"cubic_cell_side_angstrom": 10.217, "positions_angstrom": {"Mg": [[2.369, 6.32, 4.616], [8.183, 8.24, 6.627], [1.264, 1.529, 5.193], [8.522, 7.444, 0.259], [9.166, 3.216, 6.371], [6.413, 9.93, 0.707], [9.321, 10.11, 1.338], [9.107, 5.821, 4.855]], "N": [[1.095, 9.911, 6.062], [2.998, 5.402, 2.874], [1.314, 1.145, 8.604]], "O": [[7.434, 4.618, 8.47], [5.136, 3.847, 9.506], [4.195, 6.407, 5.252], [8.396, 1.851, 7.695], [7.335, 3.514, 1.418], [7.944, 7.145, 8.296], [7.553, 10.105, 5.016], [1.252, 3.982, 9.084], [2.24, 0.793, 3.548], [0.32, 1.423, 1.65], [5.327, 0.004, 2.526], [9.626, 7.715, 5.409], [9.478, 9.55, 7.891], [7.945, 4.004, 4.931], [5.644, 4.993, 2.649], [0.668, 4.716, 1.362], [0.63, 5.306, 4.029], [1.403, 3.118, 3.173], [3.252, 2.714, 8.049], [7.767, 8.778, 1.561], [4.877, 9.042, 5.039], [4.463, 0.051, 7.727], [4.826, 7.47, 2.701], [5.469, 1.337, 0.139], [5.756, 2.529, 7.286], [9.38, 5.256, 6.848], [5.529, 8.688, 9.685], [6.73, 7.183, 5.303], [0.999, 2.956, 6.58], [9.828, 9.655, 3.734], [10.21, 8.499, 0.442], [1.715, 6.584, 10.003], [2.586, 9.047, 0.798], [1.768, 8.103, 4.142], [9.534, 1.846, 4.782], [6.987, 9.754, 7.632], [3.034, 1.89, 1.337], [8.308, 5.492, 2.847], [4.76, 4.894, 7.193], [7.062, 6.132, 0.626], [5.226, 2.504, 4.404], [5.223, 7.751, 7.35], [1.719, 8.796, 8.594], [9.561, 5.698, 9.574], [8.074, 0.541, 9.897], [8.077, 1.188, 2.775], [4.29, 6.065, 0.531]], "Si": [[5.166, 7.573, 5.703], [4.664, 3.514, 8.0], [0.514, 8.815, 4.91], [5.506, 9.146, 8.175], [8.622, 5.659, 8.191], [4.345, 6.016, 2.106], [8.729, 0.591, 4.134], [0.911, 9.966, 7.721], [1.59, 2.717, 8.059], [1.517, 4.731, 2.788], [1.482, 8.212, 10.121], [7.118, 5.109, 1.843], [8.326, 0.376, 8.313], [1.736, 1.731, 2.309], [0.837, 5.225, 10.027]], "Y": [[5.151, 2.194, 2.164], [3.338, 0.626, 9.639], [5.817, 4.466, 5.181], [5.619, 6.103, 9.124], [5.622, 0.899, 5.815], [6.66, 8.578, 3.352], [3.359, 9.15, 2.941], [7.031, 2.703, 9.451], [9.074, 3.24, 2.981]]}}, "run_times": ["a learned potential's quench at 7 K/ps in LAMMPS, 4 melts to a run, 4 runs (401 atoms): 3,896 to 3,975 s each on 4 vCPUs (AMD EPYC).", "a learned potential's quench of 6 small cells in LAMMPS (82 atoms): 358 s on 4 vCPUs (AMD EPYC).", "r²SCAN relaxation, 6 runs (80 to 82 atoms): 26 to 46 s each on 16 vCPUs (AMD EPYC, Intel Xeon).", "r²SCAN single point, 6 runs (80 to 82 atoms): 5 to 10 s each on 16 vCPUs (AMD EPYC, Intel Xeon).", "HSE06 single point, 6 runs (80 to 82 atoms): 12 to 27 s each on 16 vCPUs (AMD EPYC, Intel Xeon)."]}